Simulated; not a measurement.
{"property": "local vibrational modes of a defect", "host": "Hf₀.₅Zr₀.₅O₂ in hafnia's polar orthorhombic form, with Hf and Zr in alternate (001) planes", "formula": "HfZrO4", "defect": "C on a site of O paired with Ta on a site of Hf", "symbol": "C_O–Ta_Hf", "charge": "-3", "space_group_of_the_host": "Pc", "series": ["Local modes of C on a site of O paired with another defect, in Hf₀.₅Zr₀.₅O₂ in hafnia's polar orthorhombic form, with Hf and Zr in alternate (001) planes", "Local modes of C_O–Ta_Hf in Hf₀.₅Zr₀.₅O₂ in hafnia's polar orthorhombic form, with Hf and Zr in alternate (001) planes, by charge", "Local modes of C_O–Ta_Hf(-3) across hosts"], "method": "Every value is calculated by DFT, and not measured, in the plane-wave PAW program VASP 6.6.1, and is in the meta-GGA r²SCAN unless it's under another method's name. The cell has 96 sites, on the lattice of r²SCAN in our DFT code, with one mean-value k-point, a cutoff of 500 eV and the PAW files C_GW_new, Hf_sv_GW, O_GW_new, Ta_sv_GW and Zr_sv_GW. Its charge has a uniform background, and its forces no correction for that. Each run began with a rough one in PBEsol, from neutral atoms, whose mismatch in charge can set off a BRMIX warning there. The form and spin that it starts from were the lowest at this charge in HSE06, in a search of many sites, shapes and spins in our DFT code, on an earlier build, in which this charge is stable for some Fermi levels. That leaves out states whose carrier spreads into the host's bands. Such a search misses a lower form in about 4% of cases. r²SCAN relaxed that start, and moved the light atom (C#1) by ±0.02 Å along three axes. The other force constants began as the perfect supercell's in r²SCAN, with guessed springs for new bonds. Those that a local mode needs were then calculated, by further moves along it, until at least 95% of it lay along calculated moves. That analysis is by our own code. To compare methods, the screened hybrid HSE06 and the GGAs PBEsol and RPBE were each set to relax the defect in that cell, and to move it there along the highest of those modes, up to three (only the highest of a degenerate set), allowing for a small change in their shape. All keep that one lattice. Each method's own would change its values. There is no dispersion term, spin–orbit coupling, temperature or zero-point expansion of the lattice.", "lab_check": "For modes of heavier atoms, r²SCAN passed a check against 45 measured lines in semiconductors, with none in an oxide. It found no mode for one. Its harmonic values of the rest were 2.0% off on average and 9% at worst, and its changes between defects in one host were 8% off, with the right sign in 269 of the 270 that were over 3%. HSE06 was about 2% off, and PBEsol and RPBE 3 to 4% too low. Over both H and heavier atoms, 45 isotope shifts were 4.6% off. Most of the measured lines were read in abstracts, reviews and tables, and no mode in a gap of the host's bands was among them.", "known_error": "In 95 defects in oxides, nitrides and other crystals with wide gaps, a cell of about twice this size changed local modes by 0.5% on average and 2.6% at most, but for one that relaxed otherwise. A 2×2×2 k-mesh changed those of about 120 defects by 0.2% on average and 3% at most. Harder PAW files at 950 eV changed 115 defects' modes by 0.5% on average and 7% at most. Moving every atom changed three defects' by at most 0.2%. A mode near a band's edge can count as local in one cell and not in another, and one can be missed if it's weakly localised, above all in a gap, or if it lies mostly on a displaced neighbour. Under 1,000 cm⁻¹ HSE06's values, which come from its forces, are now and then rough. ", "definitions": "A local mode here lies outside the perfect crystal's phonon bands (over 1% above their top, or in a gap and 2.5% clear of them), and has at least 30% of its kinetic energy on the light atoms and their neighbours. The defect's other atoms may have modes of their own, which are given apart, and only where they were calculated and lie over 2% above the bands. The point group is that of the atoms within about 3 Å of the defect, to 0.05 Å. Modes that it makes degenerate are given as one, at their mean, since the cell's shape and its k-points can split them, and can lower the point group too. Wavenumbers are harmonic unless they're called anharmonic, and are for each element's commonest isotope. Whether a mode shows in infrared absorption or Raman scattering isn't calculated. A light atom's force constants and own wavenumbers are with every other atom held, along its three principal axes, and aren't lines of a spectrum. Its quartiles are those of the wavenumbers among which its kinetic energy along that axis is shared once all atoms move. Inside the host's bands these are rough, since they rest mostly on the perfect crystal's force constants, and are no sharp lines. A small v is a vacancy.", "structure_in_r²SCAN": {"shape": "One C lies on a 4-fold site of O, with 1 Ta at 1.98 Å, 2 Zr at 2.14 to 2.18 Å, 1 Hf at 2.19 Å and 4 O at 2.61 to 2.71 Å. One Ta lies 0.39 Å from a 7-fold site of Hf, with 1 C at 1.98 Å and 5 O at 2.11 to 2.26 Å. Those two atoms are 1.98 Å apart. Of the host's other atoms, these have drawn together: Zr–O from 3.23 to 2.47 Å.", "point_group": "C1", "atoms_Å": {"C#1": "0.000 0.000 0.000", "Ta#2": "-0.689 1.329 1.297", "Zr#3": "-1.368 -1.022 -1.290", "Zr#4": "1.178 1.213 -1.369", "Hf#5": "1.549 -1.003 1.170", "O#6": "0.144 -0.230 2.594"}, "largest_force_left_eV/Å": 0.009}, "electrons_in_r²SCAN": {"net_spin_μB": 0, "least_gap_within_one_spin_at_the_k_point_eV": 1.27, "energies_of_other_net_spins_above_it_unrelaxed_eV": {"2 μB": 1.06}}, "top_of_the_host's_phonon_bands_in_r²SCAN": "784 cm⁻¹, from the force constants of a perfect cell of 144 sites. Those lack the long-range field of the longest longitudinal optical waves, which may lie higher, or in a gap. Without that field a gap among the optical bands can also close, and a mode in it then isn't listed.", "local_modes": [{"r²SCAN_wavenumber_cm⁻¹": 853, "degeneracy": 1, "lies": "9% above the host's phonon bands", "shares_of_its_kinetic_energy": {"C#1": 0.84}, "moves_for_a_longest_of_1": {"C#1": "0.00 -0.55 -0.83", "O#6": "-0.01 -0.05 0.10"}, "changes_of_bonds_with_those_moves": {"C#1–Ta#2": 0.95, "C#1–Zr#3": -0.79, "C#1–Zr#4": -0.22, "C#1–Hf#5": 0.2, "C#1–O#6": 0.88}, "isotopes_in_r²SCAN": [{"change": "¹³C in place of ¹²C at C#1", "wavenumber_cm⁻¹": 826, "shift_cm⁻¹": -27.7}], "by_method_cm⁻¹": {"r²SCAN": 853, "HSE06": 866, "PBEsol": 832, "RPBE": 841}, "methods'_range_as_%_of_their_mean": 4.1}], "light_atoms_in_r²SCAN": [{"atom": "C#1", "neighbours_Å": {"Ta#2": 1.981, "Zr#3": 2.14, "Zr#4": 2.176, "Hf#5": 2.185, "O#6": 2.608}, "principal_axes": [{"axis": "-0.02 0.57 0.82", "force_constant_eV/Å²": 28.9, "own_wavenumber_cm⁻¹": 809, "quartiles_cm⁻¹": [850, 850, 850]}, {"axis": "0.92 -0.32 0.24", "force_constant_eV/Å²": 19.8, "own_wavenumber_cm⁻¹": 670, "quartiles_cm⁻¹": [620, 730, 750]}, {"axis": "0.40 0.75 -0.52", "force_constant_eV/Å²": 17.4, "own_wavenumber_cm⁻¹": 628, "quartiles_cm⁻¹": [540, 610, 730]}]}], "bonds_by_method_Å": {"C#1–Ta#2": {"r²SCAN": 1.981, "HSE06": 1.972, "PBEsol": 1.983, "RPBE": 1.989}}, "host_crystal": {"primitive_cell_Å": ["0.0000 5.0511 0.0000", "-0.0077 0.0000 5.0781", "5.2654 0.0000 -0.0080"], "supercell_matrices": {"96 sites": [[0, 0, 2], [1, 2, 0], [-2, 0, 1]]}}, "run_times": ["r²SCAN relaxation, force constants and local modes, in VASP, in the small cell (96 atoms): 3,302 s on 16 vCPUs (Intel Xeon).", "HSE06 relaxation and displacements, in VASP, in the small cell (96 atoms): 5,331 s on 32 vCPUs (AMD EPYC).", "PBEsol relaxation and displacements, in VASP, in the small cell (96 atoms): 905 s on 16 vCPUs (AMD EPYC).", "RPBE relaxation and displacements, in VASP, in the small cell (96 atoms): 743 s on 16 vCPUs (AMD EPYC).", "r²SCAN single point at another spin, in VASP, in the small cell (96 atoms): 345 s on 16 vCPUs (Intel Xeon)."]}